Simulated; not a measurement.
{"series": "Selective deposition: each precursor on a layer of pyridine on bare TiN(100)", "what_changes": "the precursor", "about": "These values are gathered from the members' own records, and the series may have further members that aren't given here. A pair of members is compared in the methods that have both. The methods disagree on it if two put it in opposite orders, each by more than any stated margin, and it's otherwise too close to tell if one is within that margin. Signs are counted likewise. A percentage is null where the mean size is within the margin. Agreement between methods doesn't show that they're right.", "quantities": [{"quantity": "the whole precursor's adsorption energy on the full layer, in eV", "methods_and_checks": ["Plane-wave PAW DFT on slabs in the DFT code. Learned potentials proposed the structures, r²SCAN+rVV10 converged them, and any other method is a single point on those. Energies have no zero-point terms. Each member has the fastest of its searched reactions, by transition-state theory at 250 °C and 10 Pa, so the sort can change along the series. A product can fall back until its by-product leaves, or until a further step uses it up, which is assumed to take a second. An H atom that splits off an arriving molecule on a metal is assumed not to return. The layer is one packing in a small periodic cell, on an ideal slab, and a missing molecule repeats in every cell. A real layer has a range of gaps, and boundaries and dirt, and can spread aside to make room. A co-reactant can also change it, as by hydrolysing a silane's remaining ligands. So these numbers don't say whether a real film grows. No barrier in a layer has been checked against a measurement. Forty cases on layers were searched again, from another seed and with twice the effort. In r²SCAN+rVV10, 76 bound states moved by 0.06 eV on average (5% of the binding), and three were lower by 0.2 to 0.9 eV. 126 reactions' tops moved by 0.15 eV (13% of their mean distance from the gas's level): 12 were lower by 0.2 to 1.3 eV, and 14 higher by 0.2 to 1.0. So the fastest rate at 250 °C moved over a hundredfold on 17 of 75 faces. Both searches share their potentials and their rules for sites, and can miss the same path. These are calculated steps on ideal slabs, and no forecast of whether or where a film grows, even where the methods agree. A rule that we built on such steps called 22 of 50 published cases of selective deposition rightly (44%), where always saying “no selectivity” gets 25."], "members": [{"member": "Mo(NtBu)₂(NMe₂)₂ [bis(tert-butylimido)bis(dimethylamido)molybdenum]", "r²SCAN+rVV10": -0.71, "rev-vdW-DF2": -0.6, "optB88-vdW": -0.96}, {"member": "Mo(PhEt)₂ [bis(ethylbenzene)molybdenum]", "r²SCAN+rVV10": -0.7, "rev-vdW-DF2": -0.59, "optB88-vdW": -0.88}, {"member": "Mo(cht)(CO)₃ [tricarbonyl(cycloheptatriene)molybdenum]", "r²SCAN+rVV10": -0.61, "rev-vdW-DF2": -0.49, "optB88-vdW": -0.73}, {"member": "MoCl₅ [molybdenum pentachloride]", "note": "It's held by a transfer of charge, with no bond, and so this depends on its coverage.", "r²SCAN+rVV10": -2.52, "rev-vdW-DF2": -1.96, "optB88-vdW": -2.24}, {"member": "MoF₆ [molybdenum hexafluoride]", "note": "It's held by a transfer of charge, with no bond, and so this depends on its coverage.", "r²SCAN+rVV10": -2.36, "rev-vdW-DF2": -1.89, "optB88-vdW": -2.17}, {"member": "MoOCl₄ [tetrachlorooxomolybdenum]", "note": "It's held by a transfer of charge, with no bond, and so this depends on its coverage.", "r²SCAN+rVV10": -2.77, "rev-vdW-DF2": -2.27, "optB88-vdW": -2.55}, {"member": "MoO₂Cl₂ [dichlorodioxomolybdenum]", "note": "It's held by a transfer of charge, with no bond, and so this depends on its coverage.", "r²SCAN+rVV10": -1.21, "rev-vdW-DF2": -0.92, "optB88-vdW": -1.15}, {"member": "Ru(chd)(CO)₃ [tricarbonyl(1,3-cyclohexadiene)ruthenium]", "r²SCAN+rVV10": -0.54, "rev-vdW-DF2": -0.46, "optB88-vdW": -0.67}, {"member": "Ru(tmm)(CO)₃ [tricarbonyl(trimethylenemethane)ruthenium]", "r²SCAN+rVV10": -0.42, "rev-vdW-DF2": -0.33, "optB88-vdW": -0.54}, {"member": "RuCp₂ [bis(cyclopentadienyl)ruthenium]", "r²SCAN+rVV10": -0.63, "rev-vdW-DF2": -0.54, "optB88-vdW": -0.74}, {"member": "RuO₄ [ruthenium tetroxide]", "note": "It's held by a transfer of charge, with no bond, and so this depends on its coverage.", "r²SCAN+rVV10": -1.81, "rev-vdW-DF2": -1.37, "optB88-vdW": -1.63}]}, {"quantity": "the energy of the fastest reaction's top on the full layer, from the reactants, in eV"}, {"quantity": "the whole precursor's adsorption energy on the layer with one molecule missing, in eV", "methods_and_checks": ["Plane-wave PAW DFT on slabs in the DFT code. Learned potentials proposed the structures, r²SCAN+rVV10 converged them, and any other method is a single point on those. Energies have no zero-point terms. Each member has the fastest of its searched reactions, by transition-state theory at 250 °C and 10 Pa, so the sort can change along the series. A product can fall back until its by-product leaves, or until a further step uses it up, which is assumed to take a second. An H atom that splits off an arriving molecule on a metal is assumed not to return. The layer is one packing in a small periodic cell, on an ideal slab, and a missing molecule repeats in every cell. A real layer has a range of gaps, and boundaries and dirt, and can spread aside to make room. A co-reactant can also change it, as by hydrolysing a silane's remaining ligands. So these numbers don't say whether a real film grows. No barrier in a layer has been checked against a measurement. Forty cases on layers were searched again, from another seed and with twice the effort. In r²SCAN+rVV10, 76 bound states moved by 0.06 eV on average (5% of the binding), and three were lower by 0.2 to 0.9 eV. 126 reactions' tops moved by 0.15 eV (13% of their mean distance from the gas's level): 12 were lower by 0.2 to 1.3 eV, and 14 higher by 0.2 to 1.0. So the fastest rate at 250 °C moved over a hundredfold on 17 of 75 faces. Both searches share their potentials and their rules for sites, and can miss the same path. These are calculated steps on ideal slabs, and no forecast of whether or where a film grows, even where the methods agree. A rule that we built on such steps called 22 of 50 published cases of selective deposition rightly (44%), where always saying “no selectivity” gets 25."], "members": [{"member": "Mo(NtBu)₂(NMe₂)₂ [bis(tert-butylimido)bis(dimethylamido)molybdenum]", "r²SCAN+rVV10": -0.73, "rev-vdW-DF2": -0.62, "optB88-vdW": -0.97}, {"member": "Mo(PhEt)₂ [bis(ethylbenzene)molybdenum]", "r²SCAN+rVV10": -0.67, "rev-vdW-DF2": -0.58, "optB88-vdW": -0.89}, {"member": "Mo(cht)(CO)₃ [tricarbonyl(cycloheptatriene)molybdenum]", "r²SCAN+rVV10": -0.62, "rev-vdW-DF2": -0.51, "optB88-vdW": -0.75}, {"member": "MoCl₅ [molybdenum pentachloride]", "r²SCAN+rVV10": -3.55, "rev-vdW-DF2": -2.45, "optB88-vdW": -2.88}, {"member": "MoF₆ [molybdenum hexafluoride]", "note": "It's held by a transfer of charge, with no bond, and so this depends on its coverage.", "r²SCAN+rVV10": -2.31, "rev-vdW-DF2": -1.85, "optB88-vdW": -2.12}, {"member": "MoOCl₄ [tetrachlorooxomolybdenum]", "r²SCAN+rVV10": -3.06, "rev-vdW-DF2": -2.42, "optB88-vdW": -2.81}, {"member": "MoO₂Cl₂ [dichlorodioxomolybdenum]", "note": "It's held by a transfer of charge, with no bond, and so this depends on its coverage.", "r²SCAN+rVV10": -1.29, "rev-vdW-DF2": -1.0, "optB88-vdW": -1.24}, {"member": "Ru(chd)(CO)₃ [tricarbonyl(1,3-cyclohexadiene)ruthenium]", "r²SCAN+rVV10": -0.57, "rev-vdW-DF2": -0.33, "optB88-vdW": -0.67}, {"member": "Ru(tmm)(CO)₃ [tricarbonyl(trimethylenemethane)ruthenium]", "r²SCAN+rVV10": -0.48, "rev-vdW-DF2": -0.39, "optB88-vdW": -0.6}, {"member": "RuCp₂ [bis(cyclopentadienyl)ruthenium]", "r²SCAN+rVV10": -0.6, "rev-vdW-DF2": -0.5, "optB88-vdW": -0.72}, {"member": "RuO₄ [ruthenium tetroxide]", "r²SCAN+rVV10": -5.69, "rev-vdW-DF2": -4.6, "optB88-vdW": -5.03}]}, {"quantity": "the energy of the fastest reaction's top on the layer with one molecule missing, from the reactants, in eV"}]}